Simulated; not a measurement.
{"material": "Imm2 Cu₂SnTe₃(121) on Fm-3m Rb₂Se(111)", "family": "metals on semiconductors and insulators", "design": {"substrate": "Rb2Se", "film": "Cu2SnTe3", "fit": 1}, "method": "One abrupt interface between two stoichiometric slabs in vacuum, at 0 K, with the film strained to the substrate. Indices are on the axes of each space group's standard setting. Each crystal was relaxed beforehand in r²SCAN+rVV10 in VASP. The learned potential PET-MAD ranked its faces and endings, and with D3 chose the arrangement, and but for magnetic metals and some other magnets set the film's thinning and inner displacements and each slab's far face, which DFT holds as they are. r²SCAN+rVV10 in our DFT code (PAW, 480 eV, dipole correction) relaxed up to 6 Å on each side of the interface, and the same atoms of each slab alone, for up to three pairs of endings. The values are those of the pair with the highest work of separation less the cost of its two cuts, which is the potential's less what the bare slabs gain in DFT. Band edges are those of the unstrained bulk crystals in HSE06, plus any spin–orbit shift from r²SCAN in VASP, lined up by the atoms' potentials in each slab's middle, and followed to the interface along any field there.", "check_against_measurements": {"summary": "The barriers were compared with published measurements on 249 pairs, whatever face was measured and with a pair's two barriers related by its measured gap, and were 0.45 eV off for electrons and 0.53 for holes (root mean square), with the largest misses on wide gaps. Their differences between two substrates under one metal beat predicting none, though for electrons only narrowly without the gaps of over 5 eV, but those between two metals on one substrate didn't: they were 0.44 eV off against 0.38, though 70% of those measured at 0.2 eV or more had the right sign. The works were compared with those of 62 pairs, mostly from liquid drops on ceramics or glass and then raised by 28% (the median by which the solid metals' calculated surface energies exceed their liquids' measured surface tensions), and were 0.76 J/m² too high on average, most of all on nitrides, SiC and diamond, and their differences were worse than predicting none (1.04 against 0.54 J/m²). The dipole is unchecked. Where two metals' barriers were calculated to differ by 0.65 eV or more, the measured difference was typically a third of that, so a ranking of metals is the calculation's, and may not hold in real contacts. The 25 electron barriers that were calculated at 0.6 eV or less, with 1.5 eV or more for holes, were 0.5 eV too low on average. About a fifth of the library was added after this comparison: most of its magnets, ordered alloys and semimetals, every crystal of over 24 atoms, and those with Pr, Nd or a noble gas. Eleven electron barriers with those metals, seven of them Cr's, were then 0.77 eV off, or 0.43 without Cr on BN, which was 2.2 eV too low. Three more were stopped unfinished.", "properties": {"electron barrier": {"bar": "missed, with an error in a change of substrate of 0.63 eV, against a bar of 0.40 and 1.31 for predicting no change", "least_change_taken_as_resolved": "0.65 eV"}, "hole barrier": {"bar": "missed, with an error in a change of substrate of 0.80 eV, against a bar of 0.40 and 1.71 for predicting no change", "least_change_taken_as_resolved": "0.8 eV"}}, "failed": {"a barrier's change between two metals on one substrate": "an error of 0.44 eV, against a bar of 0.40 and 0.38 for predicting no change", "work of separation": "an error in a change of 1.04 J/m², against a bar of 0.45 and 0.54 for predicting no change"}}, "known_limit": "Against measurements of liquid metals on crystals with a gap, this method's works of separation did worse than predicting no change. They are those of ideal, clean faces, and can be many times the measured ones, above all on diamond, SiC and nitrides. Our DFT code often warns that a k-mesh, which is shifted off Γ, lacks the crystal's symmetry. For 107 bulk crystals with that warning, the HSE06 gaps were within 0.1 eV of VASP's. Its effect on the slabs is untested.", "warnings": ["Nothing tests how far the two crystals would react in time, or whether this interface could be grown. Other faces, endings or oxygen contents can give very different values."], "caution": "Some of these results are doubtful; see the notes after them.", "substrate": {"formula": "Rb2Se", "space_group": "Fm-3m", "lattice_lengths_A": [7.993, 7.993, 7.993], "face": "(111)", "cells_in_the_ending": 1, "outer_planes_before_relaxing": "Rb, Se at 1.2 Å, Rb at 2.3 Å", "on_the_relaxed_bare_face": "each element's outermost atom lies at a depth of 0.0 Å for Rb and 1.2 Å for Se", "hse06_gap_eV": 2.63, "r2scan_rvv10_gap_without_spin_orbit_coupling_eV": 2.12, "spin_orbit_coupling_included": true, "bare_ionisation_energy_eV": 3.38, "bare_electron_affinity_eV": 0.75}, "film": {"formula": "Cu2SnTe3", "space_group": "Imm2", "lattice_lengths_A": [4.349, 12.919, 6.039], "face": "(121)", "cells_in_the_ending": 1, "outer_planes_before_relaxing": "Te, Sn at 0.3 Å, Te at 0.9 Å, Cu at 1.3 Å", "on_the_relaxed_bare_face": "each element's outermost atom lies at a depth of 0.0 Å for Sn, 0.1 Å for Te and 1.8 Å for Cu", "note": "The lattice lengths are the unstrained crystal's, and the bare levels the strained film's.", "bare_work_function_eV": 4.98}, "fit": "2 cells of Cu₂SnTe₃(121) on 4 of Rb₂Se(111), with [3-1-1] along [1-21], in 110.6 Å² and 96 atoms; the film is strained by +1.3% and −0.3% in the plane and −0.5% along its normal", "values": {"electron_barrier_eV": 1.67, "hole_barrier_eV": 0.96, "work_of_separation_J_per_m2": 0.57, "shortest_distance_across_A": 2.56, "interface_dipole_eV": 2.56}, "standard_errors": {}, "definitions": {"electron_barrier_eV": "The substrate's conduction edge less the Fermi level.", "hole_barrier_eV": "The Fermi level less the substrate's valence edge.", "work_of_separation_J_per_m2": "The energy to part the interface into two relaxed slabs, with the film still strained.", "shortest_distance_across_A": "The shortest distance between an atom of the substrate and one of the film.", "interface_dipole_eV": "How far joining raises the film's levels against the substrate's, from where a common vacuum level puts them."}, "search": ["the learned potential PET-MAD, with D3's dispersion, relaxed 32 placings, and has a work of separation of 0.61 J/m² for this one", "Rb₂Se ends, before relaxing and in one cell of its face, in Rb, Se at 1.2 Å, Rb at 2.3 Å", "Cu₂SnTe₃ ends, before relaxing and in one cell of its face, in Te, Sn at 0.3 Å, Te at 0.9 Å, Cu at 1.3 Å"], "other_endings": [], "bonding": "shortest distance across 2.56 Å (Sn–Se, the film's atom first); contacts within 1.17 times their covalent radii and 0.7 Å of both atoms' shortest: Sn–Se 1.8 per nm² at 2.56–2.68 Å, Cu–Rb 2.7 per nm² at 3.37–4.06 Å, Te–Rb 9.9 per nm² at 3.40–3.82 Å", "structure": {"cell_A": [[0.0, 9.789, 0.0], [-11.303, 0.0, 0.0], [0.0, 0.0, 43.2]], "symbols": "Rb Se Rb Rb Se Rb Rb Se Rb Rb Se Rb Rb Se Rb Rb Se Rb Rb Se Rb Rb Se Rb Rb Se Rb Rb Se Rb Rb Se Rb Rb Se Rb Rb Se Rb Rb Se Rb Rb Se Rb Rb Se Rb Cu Te Cu Te Sn Te Cu Te Cu Te Sn Te Cu Te Cu Te Sn Te Cu Te Cu Te Sn Te Cu Te Cu Te Sn Te Cu Te Cu Te Sn Te Cu Te Cu Te Sn Te Cu Te Cu Te Sn Te", "substrate_atoms": 48, "positions_from_the_learned_potential_A": [[-5.65, 3.27, 6.83], [-5.65, 0.01, 8.0], [-2.82, 1.64, 9.2], [-5.65, -0.0, 11.5], [-2.83, 1.63, 12.65], [-5.65, 3.26, 13.81], [-2.83, 1.63, 16.12], [-5.65, 3.26, 17.27], [-5.65, -0.0, 18.42], [-5.86, 3.48, 20.88], [-5.45, 0.36, 21.86], [-2.54, 1.7, 22.71], [-8.48, 8.16, 6.83], [-8.48, 4.9, 8.0], [-5.65, 6.53, 9.2], [-8.48, 4.89, 11.5], [-5.65, 6.53, 12.65], [-8.48, 8.16, 13.81], [-5.65, 6.53, 16.12], [-8.48, 8.16, 17.27], [-8.48, 4.89, 18.42], [-8.25, 8.23, 21.34], [-8.6, 4.87, 22.69], [-4.84, 5.02, 24.44], [-0.0, 3.27, 6.83], [-0.0, 0.01, 8.0], [-8.48, 1.64, 9.2], [0.0, 0.0, 11.5], [-8.48, 1.63, 12.65], [0.0, 3.26, 13.81], [-8.48, 1.63, 16.12], [0.0, 3.26, 17.27], [0.0, 0.0, 18.42], [-11.15, 3.13, 21.0], [-0.04, 9.53, 21.66], [-10.1, 0.17, 24.62], [-2.83, 8.16, 6.83], [-2.83, 4.9, 8.0], [-11.3, 6.53, 9.2], [-2.83, 4.89, 11.5], [0.0, 6.53, 12.65], [-2.83, 8.16, 13.81], [0.0, 6.53, 16.12], [-2.83, 8.16, 17.27], [-2.83, 4.89, 18.42], [-2.95, 8.05, 20.72], [-2.96, 4.82, 21.64], [-0.45, 6.49, 23.11], [-6.35, 9.2, 34.85], [-1.43, 2.43, 36.37], [-3.07, 3.77, 34.92], [-5.43, 3.1, 35.34], [-7.01, 5.24, 34.56], [-3.9, 9.06, 34.21], [-5.38, 1.31, 33.45], [-2.27, 5.48, 33.16], [-3.9, 7.34, 32.36], [-6.1, 6.13, 31.98], [-2.31, 3.3, 31.39], [-4.84, 2.22, 31.06], [-6.26, 4.21, 30.27], [-3.07, 8.42, 30.19], [-4.54, 0.49, 29.15], [-1.31, 4.17, 28.88], [-3.05, 6.38, 28.3], [-5.66, 5.42, 28.12], [-1.47, 2.29, 27.09], [-3.85, 1.37, 26.81], [-5.53, 3.14, 27.16], [-2.46, 7.45, 25.84], [-9.39, 4.36, 25.08], [-0.63, 3.4, 24.96], [-0.7, 4.31, 34.85], [-7.08, 7.32, 36.37], [-8.72, 8.66, 34.92], [-11.08, 7.99, 35.34], [-1.36, 0.34, 34.56], [-9.55, 4.17, 34.21], [-11.04, 6.21, 33.45], [-7.92, 0.58, 33.16], [-9.56, 2.45, 32.36], [-0.45, 1.24, 31.98], [-7.96, 8.2, 31.39], [-10.49, 7.11, 31.06], [-0.61, 9.1, 30.27], [-8.71, 3.48, 30.19], [-10.32, 5.26, 29.28], [-6.89, 9.17, 28.92], [-8.77, 1.42, 28.32], [-0.04, 0.36, 28.02], [-7.16, 7.3, 27.21], [-9.54, 6.36, 27.11], [-0.21, 7.88, 26.89], [-7.59, 2.33, 25.9], [-4.67, 9.35, 24.33], [-6.98, 7.99, 24.81]], "relaxed_positions_A": [[-5.65, 3.27, 6.83], [-5.65, 0.01, 8.0], [-2.82, 1.64, 9.2], [-5.65, 0.0, 11.5], [-2.83, 1.63, 12.65], [-5.65, 3.26, 13.81], [-2.83, 1.63, 16.12], [-5.65, 3.26, 17.27], [-5.65, 0.0, 18.42], [-5.85, 3.43, 20.84], [-5.38, 0.32, 21.97], [-2.49, 1.69, 22.73], [-8.48, 8.16, 6.83], [-8.48, 4.9, 8.0], [-5.65, 6.53, 9.2], [-8.48, 4.89, 11.5], [-5.65, 6.53, 12.65], [-8.48, 8.16, 13.81], [-5.65, 6.53, 16.12], [-8.48, 8.16, 17.27], [-8.48, 4.89, 18.42], [-8.23, 8.23, 21.31], [-8.58, 4.87, 22.7], [-4.85, 5.02, 24.39], [-0.0, 3.27, 6.83], [-0.0, 0.01, 8.0], [-8.48, 1.64, 9.2], [0.0, 0.0, 11.5], [-8.48, 1.63, 12.65], [0.0, 3.26, 13.81], [-8.48, 1.63, 16.12], [0.0, 3.26, 17.27], [0.0, 0.0, 18.42], [-11.15, 3.12, 20.95], [-0.02, 9.52, 21.64], [-10.11, 0.21, 24.6], [-2.83, 8.16, 6.83], [-2.83, 4.9, 8.0], [-11.3, 6.53, 9.2], [-2.83, 4.89, 11.5], [0.0, 6.53, 12.65], [-2.83, 8.16, 13.81], [0.0, 6.53, 16.12], [-2.83, 8.16, 17.27], [-2.83, 4.89, 18.42], [-2.94, 8.02, 20.71], [-2.95, 4.79, 21.64], [-0.44, 6.48, 23.04], [-6.37, 9.22, 34.86], [-1.45, 2.44, 36.38], [-3.09, 3.78, 34.93], [-5.45, 3.12, 35.35], [-7.03, 5.25, 34.57], [-3.92, 9.08, 34.22], [-5.4, 1.33, 33.45], [-2.29, 5.49, 33.17], [-3.92, 7.36, 32.37], [-6.12, 6.15, 31.99], [-2.33, 3.32, 31.4], [-4.86, 2.23, 31.07], [-6.28, 4.23, 30.28], [-3.07, 8.41, 30.19], [-4.56, 0.47, 29.2], [-1.33, 4.19, 28.88], [-3.09, 6.4, 28.27], [-5.69, 5.39, 28.1], [-1.45, 2.33, 27.08], [-3.83, 1.38, 26.88], [-5.55, 3.12, 27.11], [-2.49, 7.48, 25.75], [-9.38, 4.4, 25.09], [-0.62, 3.44, 24.96], [-0.72, 4.33, 34.86], [-7.1, 7.34, 36.38], [-8.74, 8.68, 34.93], [-11.1, 8.01, 35.35], [-1.38, 0.36, 34.57], [-9.57, 4.19, 34.22], [-11.06, 6.23, 33.45], [-7.94, 0.6, 33.17], [-9.58, 2.47, 32.37], [-0.47, 1.26, 31.99], [-7.98, 8.21, 31.4], [-10.51, 7.13, 31.07], [-0.63, 9.12, 30.28], [-8.73, 3.51, 30.2], [-10.34, 5.28, 29.29], [-6.9, 9.17, 28.93], [-8.79, 1.43, 28.35], [-0.06, 0.37, 28.02], [-7.19, 7.29, 27.26], [-9.59, 6.39, 27.1], [-0.25, 7.92, 26.84], [-7.61, 2.34, 25.89], [-4.72, 9.41, 24.48], [-6.99, 7.97, 24.86]], "largest_force_eV_per_A": 0.018}, "notes_on_the_results": {"warnings": ["Cu₂SnTe₃ has few states at its Fermi level, which its faces, strain or doping can therefore move, and it's calculated without spin–orbit coupling.", "The joined cell has rearranged, moving an atom of Rb in Rb₂Se by 2.7 Å, and another search could end elsewhere.", "The crystals have begun to react or mix, and the values include that. These atoms have lost at least half of their shortest bonds to their own crystal, and are bonded to the other: 1 Rb of Rb₂Se (from Se to Cu)."]}, "run_times": ["structure search with the learned potential PET-MAD and D3 (96 atoms): 226 s on 16 vCPUs (AMD EPYC).", "r²SCAN+rVV10 potentials and edges of a bulk crystal in our DFT code (3 atoms): 5 s on 16 vCPUs (AMD EPYC).", "HSE06 band edges of a bulk crystal in our DFT code (3 atoms): 5 s on 16 vCPUs (AMD EPYC).", "r²SCAN+rVV10 relaxation of a slab in our DFT code, 3 runs (48 to 96 atoms): 34 to 335 s each on 16 vCPUs (AMD EPYC, Intel Xeon).", "r²SCAN+rVV10 single point of a slab in our DFT code (96 atoms): 493 s on 60 vCPUs (Intel Xeon).", "r²SCAN+rVV10 single point of a slab in our DFT code, 2 runs (48 atoms): 128 to 129 s each on 16 vCPUs (AMD EPYC)."]}